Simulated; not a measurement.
{"material": "I4mm BaSrTi₂O₆(110) [perovskite (100)] on Fd-3m C(100)", "family": "junctions of semiconductors and insulators", "design": {"substrate": "C", "film": "BaSrTi2O6", "fit": 1}, "method": "One abrupt interface between two stoichiometric slabs in vacuum, at 0 K, with the film strained to the substrate. Indices are on the axes of each space group's standard setting. Each crystal was relaxed beforehand in r²SCAN+rVV10 in VASP. The learned potential PET-MAD ranked its faces and endings, and with D3 chose the arrangement, and but for magnetic metals and some other magnets set the film's thinning and inner displacements and each slab's far face, which DFT holds as they are. r²SCAN+rVV10 in our DFT code (PAW, 480 eV, dipole correction) relaxed up to 6 Å on each side of the interface, and the same atoms of each slab alone, for up to three pairs of endings. The values are those of the pair with the highest work of separation less the cost of its two cuts, which is the potential's less what the bare slabs gain in DFT. A bare slab of diamond, Si, Ge or SiC is then run again, as a single point, from parallel and opposed spins on its atoms that lack a fourth neighbour. If that lowers it by over 0.02 J/m², the joined cell is run from the same start. The bare slab is also started with 2 µB on any atom that has only two neighbours, and relaxed from that. A cell that spin lowers by over 0.005 J/m², and leaves with a force of over 0.3 eV/Å, is relaxed again with it, and each cell's lowest state counts. That is done for the first pair of endings, and for any other that trails it by less than the first's bare slabs gain plus 0.15 J/m², and their ranking then counts each joined cell's gain too. Band edges are those of the unstrained bulk crystals in HSE06, plus any spin–orbit shift, lined up by the atoms' potentials in each slab's middle, and followed to the interface along any field there. The spin–orbit shifts of BaSrTi₂O₆ are from r²SCAN in VASP.", "check_against_measurements": {"summary": "The valence offsets were compared with published measurements on 103 pairs, whatever face was measured, and the conduction offsets on 40, many of them derived from measured gaps. They were 0.91 and 0.93 eV off (root mean square). Half of the valence offsets were within 0.38 eV, but 19 missed by over 1 eV, and the worst by 3.9 eV. Sorted afterwards, those with a face that is said to be made neutral by a partly filled plane, or with a warning of a field, did no better than predicting no change, and those with a gap of over 6 eV were about 1.2 eV off. The work and the dipole are unchecked. About a fifth of the library was added after this comparison: most of its magnets, ordered alloys and semimetals, every crystal of over 24 atoms, and those with Pr, Nd or a noble gas.", "properties": {"valence offset": {"bar": "missed, with a mean error in a change of 0.92 eV, against a bar of 0.35 and 1.76 for predicting no change", "least_change_taken_as_resolved": "0.95 eV"}, "conduction offset": {"bar": "missed, with a mean error in a change of 0.70 eV, against a bar of 0.35 and 1.42 for predicting no change", "least_change_taken_as_resolved": "0.95 eV"}}}, "known_limit": "Our DFT code often warns that a k-mesh, which is shifted off Γ, lacks the crystal's symmetry. For 107 bulk crystals with that warning, the HSE06 gaps were within 0.1 eV of VASP's. Its effect on the slabs is untested.", "warnings": ["BaSrTi₂O₆ is a small ordered cell, which stands for a crystal whose mixed atoms are usually disordered. Its gap and band edges may differ from a random one's by a few tenths of an eV.", "Nothing tests how far the two crystals would react in time, or whether this interface could be grown. Other faces, endings or oxygen contents can give very different values."], "caution": "Some of these results are doubtful; see the notes after them.", "substrate": {"formula": "C", "space_group": "Fd-3m", "lattice_lengths_A": [3.559, 3.559, 3.559], "face": "(100)", "cells_in_the_ending": 1, "outer_planes_before_relaxing": "C, C at 0.9 Å, C at 1.8 Å, C at 2.7 Å", "hse06_gap_eV": 5.3, "r2scan_rvv10_gap_without_spin_orbit_coupling_eV": 4.34, "spin_orbit_coupling_included": false, "bare_ionisation_energy_eV": null, "bare_electron_affinity_eV": null}, "film": {"formula": "BaSrTi2O6", "space_group": "I4mm", "lattice_lengths_A": [5.577, 5.577, 7.928], "face": "(110)", "cells_in_the_ending": 1, "outer_planes_before_relaxing": "Ti₂O₄, BaSrO₂ at 2.0 Å", "on_the_relaxed_bare_face": "each element's outermost atom lies at a depth of 0.0 Å for O, 0.1 Å for Ti, 1.8 Å for Sr and 1.9 Å for Ba", "note": "The lattice lengths are the unstrained crystal's, and the bare levels the strained film's.", "hse06_gap_eV": 3.31, "r2scan_rvv10_gap_without_spin_orbit_coupling_eV": 2.23, "spin_orbit_coupling_included": true, "bare_ionisation_energy_eV": 7.53, "bare_electron_affinity_eV": 4.22}, "fit": "1 cell of BaSrTi₂O₆(110) on 5 of C(100), with [1-1-1] along [01-3], in 31.7 Å² and 140 atoms; the film is strained by +0.9% and +0.4% in the plane and −0.1% along its normal", "values": {"valence_offset_eV": -1.95, "conduction_offset_eV": -3.95, "work_of_separation_J_per_m2": null, "shortest_distance_across_A": 1.41, "interface_dipole_eV": null, "alignment": "staggered (type II), with the lower conduction edge in BaSrTi₂O₆ and the higher valence edge in C"}, "standard_errors": {"valence_offset_eV": 0.07, "conduction_offset_eV": 0.07, "interface_dipole_eV": null}, "definitions": {"valence_offset_eV": "The film's valence edge less the substrate's.", "conduction_offset_eV": "The film's conduction edge less the substrate's.", "work_of_separation_J_per_m2": "The energy to part the interface into two relaxed slabs, with the film still strained.", "shortest_distance_across_A": "The shortest distance between an atom of the substrate and one of the film.", "interface_dipole_eV": "How far joining raises the film's levels against the substrate's, from where a common vacuum level puts them.", "standard_errors": "Rough allowances for tied endings, a field in a slab, charge in r²SCAN's bands or a semimetal's gap on the k-mesh. They aren't statistical, and leave out the method's own error."}, "search": ["C ends, before relaxing and in one cell of its face, in C, C at 0.9 Å, C at 1.8 Å, C at 2.7 Å", "BaSrTi₂O₆ ends, before relaxing and in one cell of its face, in Ti₂O₄, BaSrO₂ at 2.0 Å", "BaSrTi₂O₆'s indices are on its ordered cell's axes, and its (110) is the (100) face of its parent perovskite", "the far face of C, away from the interface, is capped with hydrogen, which the count of atoms includes"], "other_endings": [], "bonding": "shortest distance across 1.41 Å (O–C, the film's atom first); contacts within 1.17 times their covalent radii and 0.7 Å of both atoms' shortest: O–C 6.3 per nm² at 1.41–1.42 Å, Ti–C 6.3 per nm² at 2.19–2.20 Å", "structure": {"cell_A": [[2.516, 5.033, 0.0], [-5.033, 2.516, 0.0], [0.0, 0.0, 48.0]], "symbols": "C C C C C C C C C C C C C C C C H H C C C C C C C C C C C C C C C C H H C C C C C C C C C C C C C C C C H H C C C C C C C C C C C C C C C C H H C C C C C C C C C C C C C C C C H H Ba Sr O O O Ti Ti O O O Ba Sr O O O Ti Ti O O O Ba Sr O O O Ti Ti O O O Ba Sr O O O Ti Ti O O O Ba Sr O O O Ti Ti O O O", "substrate_atoms": 90, "positions_from_the_learned_potential_A": [[-2.37, 3.78, 8.11], [-2.52, 2.52, 8.95], [-1.26, 2.52, 9.85], [-1.26, 3.77, 10.73], [-2.52, 3.77, 11.62], [-2.52, 2.52, 12.5], [-1.26, 2.52, 13.39], [-1.26, 3.77, 14.28], [-2.52, 3.77, 15.17], [-2.52, 2.52, 16.06], [-1.26, 2.52, 16.95], [-1.26, 3.77, 17.84], [-2.52, 3.73, 18.73], [-2.52, 2.49, 19.69], [-1.19, 2.53, 20.57], [-1.36, 3.76, 21.48], [-2.76, 3.78, 7.09], [-1.36, 3.77, 7.86], [-2.37, 6.29, 8.11], [-2.52, 5.03, 8.95], [-1.26, 5.03, 9.85], [-1.26, 6.29, 10.73], [-2.52, 6.29, 11.62], [-2.52, 5.03, 12.5], [-1.26, 5.03, 13.39], [-1.26, 6.29, 14.28], [-2.52, 6.29, 15.17], [-2.52, 5.03, 16.06], [-1.26, 5.03, 16.95], [-1.25, 6.28, 17.84], [-2.52, 6.27, 18.7], [-2.54, 4.95, 19.58], [-1.31, 5.01, 20.57], [-1.85, 6.29, 21.14], [-2.76, 6.29, 7.09], [-1.36, 6.29, 7.86], [0.15, 1.26, 8.11], [2.51, 5.03, 8.95], [-3.78, 2.52, 9.85], [-3.77, 3.77, 10.73], [-0.0, 1.26, 11.62], [0.0, 0.0, 12.5], [-3.77, 2.52, 13.39], [-3.77, 3.77, 14.28], [-0.0, 1.26, 15.17], [0.0, 0.0, 16.06], [-3.77, 2.52, 16.95], [-3.77, 3.77, 17.83], [0.01, 1.29, 18.69], [-0.01, 0.03, 19.5], [-3.86, 2.52, 20.51], [-4.15, 3.77, 21.35], [-0.25, 1.26, 7.09], [-3.88, 3.77, 7.86], [0.15, 3.78, 8.11], [-0.01, 2.52, 8.95], [1.26, 2.52, 9.85], [1.26, 3.77, 10.73], [-0.0, 3.77, 11.62], [-0.0, 2.52, 12.5], [1.26, 2.52, 13.39], [1.26, 3.77, 14.28], [-0.0, 3.77, 15.17], [-0.0, 2.52, 16.06], [1.26, 2.52, 16.95], [1.25, 3.78, 17.83], [-0.0, 3.8, 18.74], [0.01, 2.58, 19.61], [-3.78, 5.01, 20.51], [1.73, 3.78, 21.24], [-0.25, 3.78, 7.09], [1.15, 3.77, 7.86], [-2.37, 1.26, 8.11], [-0.01, 5.03, 8.95], [1.26, 5.03, 9.85], [-1.26, 1.26, 10.73], [-0.0, 6.29, 11.62], [-0.0, 5.03, 12.5], [1.26, 5.03, 13.39], [-1.26, 1.26, 14.28], [-0.0, 6.29, 15.17], [-0.0, 5.03, 16.06], [1.26, 5.03, 16.95], [-1.26, 1.27, 17.85], [-2.52, 1.26, 18.77], [0.0, 5.05, 19.69], [1.36, 5.06, 20.48], [-0.8, 1.27, 21.36], [-0.25, 6.29, 7.09], [-1.36, 1.26, 7.86], [-0.17, 1.87, 40.91], [-1.45, 5.61, 40.62], [1.11, 4.42, 40.9], [-2.63, 3.25, 40.9], [-0.76, 3.8, 38.97], [1.07, 4.35, 39.01], [-2.71, 3.1, 39.01], [-3.31, 5.07, 38.96], [-2.04, 1.3, 39.01], [-4.54, 2.55, 39.01], [-1.43, 5.65, 36.96], [-0.19, 1.84, 36.97], [-2.66, 3.18, 37.0], [1.14, 4.49, 36.99], [-4.52, 2.57, 35.06], [-2.72, 3.08, 35.04], [1.06, 4.34, 35.04], [-2.03, 1.32, 35.05], [-3.29, 5.1, 35.05], [-0.75, 3.83, 35.04], [-0.17, 1.88, 33.07], [-1.44, 5.62, 33.07], [1.12, 4.45, 33.08], [-2.65, 3.21, 33.08], [-0.75, 3.83, 31.12], [1.06, 4.34, 31.1], [-2.72, 3.08, 31.1], [-3.29, 5.1, 31.11], [-2.03, 1.32, 31.11], [-4.52, 2.57, 31.1], [-1.43, 5.65, 29.13], [-0.18, 1.84, 29.13], [-2.66, 3.19, 29.14], [1.12, 4.47, 29.14], [-4.54, 2.55, 27.1], [-2.68, 3.08, 27.11], [1.06, 4.37, 27.23], [-2.02, 1.28, 27.22], [-3.28, 5.11, 27.1], [-0.72, 3.79, 27.24], [-0.16, 1.92, 25.2], [-1.38, 5.62, 25.35], [0.86, 4.54, 25.11], [-2.47, 3.12, 25.26], [-0.74, 3.81, 22.74], [1.45, 4.4, 23.34], [-2.77, 3.4, 23.02], [-3.19, 5.04, 23.59], [-1.47, 1.16, 22.61], [-4.36, 2.31, 23.59]], "relaxed_positions_A": [[-2.37, 3.78, 8.11], [-2.52, 2.52, 8.95], [-1.26, 2.52, 9.85], [-1.26, 3.77, 10.73], [-2.52, 3.77, 11.62], [-2.52, 2.52, 12.5], [-1.26, 2.52, 13.39], [-1.26, 3.77, 14.28], [-2.52, 3.77, 15.17], [-2.52, 2.52, 16.06], [-1.26, 2.52, 16.95], [-1.26, 3.77, 17.85], [-2.51, 3.74, 18.73], [-2.51, 2.49, 19.69], [-1.2, 2.53, 20.58], [-1.36, 3.75, 21.5], [-2.76, 3.78, 7.09], [-1.36, 3.77, 7.86], [-2.37, 6.29, 8.11], [-2.52, 5.03, 8.95], [-1.26, 5.03, 9.85], [-1.26, 6.29, 10.73], [-2.52, 6.29, 11.62], [-2.52, 5.03, 12.5], [-1.26, 5.03, 13.39], [-1.26, 6.29, 14.28], [-2.52, 6.29, 15.17], [-2.52, 5.03, 16.06], [-1.26, 5.03, 16.95], [-1.25, 6.28, 17.84], [-2.52, 6.27, 18.7], [-2.54, 4.95, 19.59], [-1.31, 4.99, 20.59], [-1.86, 6.28, 21.11], [-2.76, 6.29, 7.09], [-1.36, 6.29, 7.86], [0.15, 1.26, 8.11], [2.51, 5.03, 8.95], [-3.78, 2.52, 9.85], [-3.77, 3.77, 10.73], [-0.0, 1.26, 11.62], [0.0, 0.0, 12.5], [-3.77, 2.52, 13.39], [-3.77, 3.77, 14.28], [0.0, 1.26, 15.17], [0.0, 0.0, 16.06], [-3.77, 2.52, 16.95], [-3.77, 3.77, 17.83], [0.01, 1.29, 18.7], [-0.01, 0.02, 19.51], [-3.85, 2.52, 20.52], [-4.14, 3.78, 21.36], [-0.25, 1.26, 7.09], [-3.88, 3.77, 7.86], [0.15, 3.78, 8.11], [-0.01, 2.52, 8.95], [1.26, 2.52, 9.85], [1.26, 3.77, 10.73], [-0.0, 3.77, 11.62], [0.0, 2.52, 12.5], [1.26, 2.52, 13.39], [1.26, 3.77, 14.28], [0.0, 3.77, 15.17], [0.0, 2.52, 16.06], [1.26, 2.52, 16.95], [1.25, 3.78, 17.83], [-0.0, 3.79, 18.75], [0.01, 2.57, 19.62], [-3.78, 5.01, 20.51], [1.74, 3.78, 21.23], [-0.25, 3.78, 7.09], [1.15, 3.77, 7.86], [-2.37, 1.26, 8.11], [-0.01, 5.03, 8.95], [1.26, 5.03, 9.85], [-1.26, 1.26, 10.73], [-0.0, 6.29, 11.62], [0.0, 5.03, 12.5], [1.26, 5.03, 13.39], [-1.26, 1.26, 14.28], [0.0, 6.29, 15.17], [0.0, 5.03, 16.06], [1.26, 5.03, 16.95], [-1.26, 1.27, 17.84], [-2.52, 1.25, 18.77], [0.01, 5.05, 19.7], [1.35, 5.06, 20.49], [-0.82, 1.26, 21.38], [-0.25, 6.29, 7.09], [-1.36, 1.26, 7.86], [-0.18, 1.85, 40.88], [-1.46, 5.59, 40.6], [1.11, 4.4, 40.88], [-2.63, 3.23, 40.88], [-0.76, 3.78, 38.94], [1.06, 4.33, 38.99], [-2.71, 3.08, 38.99], [-3.31, 5.05, 38.94], [-2.05, 1.28, 38.99], [-4.54, 2.53, 38.98], [-1.43, 5.63, 36.94], [-0.19, 1.82, 36.95], [-2.66, 3.16, 36.97], [1.13, 4.47, 36.97], [-4.53, 2.55, 35.03], [-2.72, 3.06, 35.01], [1.05, 4.32, 35.01], [-2.03, 1.3, 35.03], [-3.29, 5.08, 35.02], [-0.75, 3.81, 35.02], [-0.17, 1.86, 33.05], [-1.44, 5.6, 33.05], [1.11, 4.43, 33.06], [-2.65, 3.19, 33.06], [-0.75, 3.81, 31.09], [1.05, 4.32, 31.07], [-2.72, 3.06, 31.07], [-3.29, 5.08, 31.09], [-2.03, 1.3, 31.08], [-4.53, 2.55, 31.08], [-1.43, 5.63, 29.11], [-0.18, 1.82, 29.11], [-2.66, 3.17, 29.12], [1.12, 4.45, 29.12], [-4.54, 2.53, 27.08], [-2.69, 3.05, 27.09], [1.06, 4.34, 27.2], [-2.02, 1.27, 27.21], [-3.28, 5.09, 27.08], [-0.73, 3.77, 27.22], [-0.16, 1.88, 25.16], [-1.39, 5.58, 25.32], [0.87, 4.54, 25.11], [-2.48, 3.09, 25.23], [-0.7, 3.81, 22.74], [1.42, 4.34, 23.33], [-2.77, 3.35, 23.03], [-3.19, 5.03, 23.6], [-1.5, 1.17, 22.62], [-4.36, 2.27, 23.53]], "largest_force_eV_per_A": 0.184}, "spins_of_the_dangling_bonds": ["from a start with 2 µB on any atom with only two neighbours, and in our DFT code's spheres, the 5 atoms with dangling bonds on C's joining face keep 0.16 to 0.64 µB, of both signs, when it's bare, and next to none in the joined cell, which started with parallel spins", "spin on the dangling bonds of its joining face lowers C's bare slab by 0.17 J/m², once it's relaxed again", "starting the dangling bonds with spin lowers the joined cell by next to nothing"], "notes_on_the_results": {"warnings": ["Alone, the slab of C has states deep in its gap, as a face that isn't fully reconstructed does. Its bare levels, the dipole and the work may therefore be far from a real surface's, and so may the line-up where the crystals hardly bond.", "The slab of BaSrTi₂O₆ carries a field, by which its levels are put 0.45 eV lower at the interface than in its middle. The values are less sure for that.", "The crystals have begun to react or mix, and the values include that. These atoms have lost at least half of their shortest bonds to their own crystal, and are bonded to the other: 1 O of BaSrTi₂O₆ (from Ti to C).", "The dangling bonds' spins were started only in the collinear ways that the method names, on structures that were found without them. r²SCAN often favours magnetism too much, and the real face may have none.", "The bare face of C has an atom with only two neighbours. Such an atom's two spins can lie parallel or paired at nearly the same energy, with quite different levels."], "why_null": "Values of bare_ionisation_energy_eV, bare_electron_affinity_eV, work_of_separation_J_per_m2 and interface_dipole_eV that aren't known to be sound are left out."}, "run_times": ["structure search with the learned potential PET-MAD and D3 (140 atoms): 800 s on 16 vCPUs (AMD EPYC).", "r²SCAN+rVV10 potentials and edges of a bulk crystal in our DFT code, 2 runs (2 to 10 atoms): 7 to 10 s each on 16 vCPUs (AMD EPYC).", "HSE06 band edges of a bulk crystal in our DFT code, 2 runs (2 to 10 atoms): 4 to 11 s each on 16 vCPUs (AMD EPYC).", "r²SCAN+rVV10 relaxation of a slab in our DFT code, 3 runs (50 to 140 atoms): 61 to 979 s each on 16 vCPUs (AMD EPYC).", "r²SCAN+rVV10 single point of a slab in our DFT code, 3 runs (50 to 140 atoms): 23 to 98 s each on 16 vCPUs (AMD EPYC, Intel Xeon).", "r²SCAN+rVV10 single point of a slab, from further starts of its spins, in our DFT code, 6 runs (90 to 140 atoms): 35 to 139 s each on 16 vCPUs (AMD EPYC, Intel Xeon).", "r²SCAN+rVV10 relaxation of a slab, from further starts of its spins, in our DFT code, 5 runs (90 atoms): 346 to 1,539 s each on 16 vCPUs (AMD EPYC, Intel Xeon).", "HSE06 band edges of C, at listed points and over the zone, in our DFT code (2 atoms): 6 s on 16 vCPUs (AMD EPYC).", "HSE06 band edges of BaSrTi₂O₆, at listed points and over the zone, in our DFT code (10 atoms): 16 s on 16 vCPUs (AMD EPYC)."]}